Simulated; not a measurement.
{"formula": "MnNbTe2", "space_group": "Cmce", "property": "orbital make-up of the electronic states", "method": {"name": "r²SCAN+rVV10, with Löwdin's projections of the states", "program": "our DFT code", "known_error": "In our tests on 61 crystals, our DFT code and VASP agreed within 0.05 eV on a centre and 1 point on a share nine times in ten, but another choice of orbitals often changes a share by 10 to 60% of itself, and typically moves a centre by 0.1 eV, or by 0.3 for an early metal's d and 0.7 for a metal's p."}, "notes": ["Our DFT code projects the states on free atoms' orbitals, made orthogonal by Löwdin's method, and our own script averages over energy, so counts and shares are approximate.", "A shell's centre is the mean energy of the middle 80% of its filled states, over all its element's atoms, and its marks are the means around their 10% and 90% points. Its count includes its share of the bonds, so a formally empty shell has one too.", "Energies are from the Fermi level, and states are counted down to −12 eV, or −17 for Nb 4d, Te 5s and Te 5p. A shell may have gaps between its marks, so its centre is a mean and needn't be a level. Weight in a distant band can pull a mark far out, and the centre too.", "Densities of states are of both spins, and are converged to about 5%, except beside narrow peaks and in dips. Those at the Fermi level are averaged over about 0.1 eV, so beside a steep edge they take in its tail.", "The rest of the states lies in shells that aren't named, such as most elements' outer s, or in no orbital, as between the atoms. Most metals' empty p shells aren't projected on, so their neighbours' counts and shares take in part of that weight.", "These states are calculated without spin–orbit coupling, which would split Te 5p.", "The remaining notes are on the crystal's structure and ground state.", "r²SCAN+rVV10 can give a metal moments that are too large, or that the real one lacks, and can choose the wrong order."], "caution": "The crystal's structure or ground state is in some doubt; see the notes after the results.", "values": {"filled_shells": {"Mn 3d": {"electrons_per_atom": 5.7, "centre_eV": -2.96, "lower_mark_eV": -4.7, "upper_mark_eV": -1.2}, "Nb 4d": {"electrons_per_atom": 4.4, "centre_eV": -2.5, "lower_mark_eV": -6.2, "upper_mark_eV": -0.7}, "Te 5s": {"electrons_per_atom": 1.8, "centre_eV": -11.87, "lower_mark_eV": -12.6, "upper_mark_eV": -7.7}, "Te 5p": {"electrons_per_atom": 4.3, "centre_eV": -3.54, "lower_mark_eV": -5.5, "upper_mark_eV": -1.3}}, "states_at_the_fermi_level_per_eV_per_atom": 0.25, "mean_states_per_eV_per_atom_in_ranges_from_the_fermi_level": {"−1.5 to 0 eV": 0.61, "−0.3 to 0 eV": 0.27, "0 to 0.3 eV": 0.36, "0 to 1.5 eV": 0.59}, "shares_at_the_fermi_level_percent": {"Nb 4d": 56, "Te 5p": 22, "Mn 3d": 16, "Te 5s": 1, "the rest": 5}, "states_at_the_fermi_level_per_eV_per_atom_of_its_element": {"Mn 3d": 0.16, "Nb 4d": 0.56, "Te 5s": 0.003, "Te 5p": 0.11}}, "structure": {"cell": {"a": 8.348, "b": 14.871, "c": 6.372}, "sites": [["Mn", "8f", 0, 0.0685, 0.149], ["Nb", "8d", 0.276, 0, 0], ["Te", "8e", 0.25, 0.1645, 0.25], ["Te", "8f", 0, 0.1052, 0.735]], "relaxed_in": "r²SCAN+rVV10", "starting_structure": "a guess, made by putting other elements into another crystal's structure, and relaxing or resizing it with learned potentials"}, "ground_state": {"method": "r²SCAN+rVV10", "program": "our DFT code", "energy_above_hull_meV_per_atom": 90, "magnetic_order": "antiferromagnetic", "kind_of_order_is_decided_in_this_method": false}, "notes_on_the_results": {"notes": ["Within 1.5 eV of the Fermi level the density of states, per eV and atom and averaged over about 0.1 eV, is highest (1.22) at the upper end of that range. Within 1.5 eV of the Fermi level it is lowest (0.25) at the Fermi level.", "The remaining notes are on the crystal's structure and ground state.", "The crystal's relaxation began in space group P2_1/c with 16 atoms in the primitive cell, and ended within 0.03 Å of the higher symmetry of space group Cmce.", "The magnetic order is undecided, since the lowest states are too close to rank with confidence."]}, "run_times": {"this_property": ["Our DFT code, r²SCAN+rVV10 single point with density of states (32 atoms, 90 k-points, 440-point k-mesh for the density of states, spin-polarised): 16 min on 16 vCPUs (Intel Xeon)."]}}